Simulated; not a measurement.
{"property": "segregation of a dopant, solute or vacancy to a planar fault", "host": "Al", "host_structure": "fcc", "fault": "top of the slip by 1/6[1 1 -2] on (1 1 1)", "guest": "Sb on a site of Al", "series": ["Guests on sites of Al at the top of the slip by 1/6[1 1 -2] on (1 1 1) in fcc Al"], "definition": "A segregation energy is that of the cell with the guest at a site, less that with it at the reference, 10.4 Å from the fault's middle. A negative one means that the fault binds the guest. The crystal has slipped by 0.62 of the vector, where its energy is highest, so a negative one lowers the barrier to slip.", "method": "r²SCAN, with plane waves and PAW, in a fixed periodic cell of 120 sites, in which the faults lie 23 Å apart and the guest 9.8 Å from its images. The learned potential PET-MAD, which knows no charge, relaxed 15 starts, with the guest or its neighbours pushed off each site. r²SCAN relaxed every atom, from each ideal site, keeping each start's symmetry, with each atomic plane's centre held sideways. The plane waves faded out smoothly about a cutoff of 300 eV, with Gaussian smearing of 0.2 eV, and energies are taken to zero width. It was relaxed on 4×4×2 k-points, and its energy is on 10×10×3. The DFT code's search for lower electronic states ran on each final structure, on the coarser mesh, and included magnetic ones. PBEsol and RPBE repeated the main sites as single points on r²SCAN's structures, at 300 and 300 eV. The structures were scaled by 1.005 for PBEsol and 1.018 for RPBE, which brings the pure host to that functional's own volume. There is no spin–orbit coupling, and no vibration or temperature. Neighbours are listed out to 3.45 Å, or to 1.22 times the nearest one's distance if that is more.", "known_errors": "These segregation energies haven't been checked against measurements. Wider or longer cells, or denser k-meshes, moved the energies of ten substitutional solutes in nonmagnetic elemental metals by 0.005 eV (5%) on average, and at most by 0.02. Larger cells weren't tried in compounds. A search with three times the starts and no symmetry changed one of 13 cases drawn at random, none of them an interstitial, by over 0.01 eV. That was Ni in TiN, by 0.06, which can leave its site in several directions. A metal's expansion is an estimate, corrected by the finer mesh's stress and a guessed stiffness, and can differ by 0.05 Å from its relaxed structure's.", "segregation_energy_on_the_site_nearest_the_fault's_middle_eV": {"r2SCAN": -0.196, "PBEsol": -0.182, "RPBE": -0.183}, "agreement": "The methods agree on the sign. They span 0.014, or 7% of their mean size.", "sites": [{"height_ang": -1.19, "segregation_energy_eV": {"r2SCAN": -0.196, "PBEsol": -0.182, "RPBE": -0.183}, "r2SCAN": {"without_the_guest": {"neighbours_ang": "2 Al at 2.783, 6 Al at 2.825, 3 Al at 2.832, 1 Al at 3.283"}, "neighbours_ang": "2 Al at 2.885, 4 Al at 2.901, 2 Al at 2.917, 2 Al at 2.935, 1 Al at 2.947, 1 Al at 3.320", "move_off_the_site_ang": 0.02, "segregation_on_the_coarser_mesh_eV": -0.15}}, {"height_ang": -3.51, "segregation_energy_eV": {"r2SCAN": -0.025, "PBEsol": -0.024, "RPBE": -0.023}, "r2SCAN": {"without_the_guest": {"neighbours_ang": "9 Al at 2.824, 3 Al at 2.832"}, "neighbours_ang": "6 Al at 2.905, 3 Al at 2.916, 2 Al at 2.946, 1 Al at 2.953", "move_off_the_site_ang": 0.02, "segregation_on_the_coarser_mesh_eV": 0.006}}, {"height_ang": -5.82, "segregation_energy_eV": {"r2SCAN": -0.019}, "r2SCAN": {"without_the_guest": {"neighbours_ang": "12 Al at 2.825"}, "neighbours_ang": "6 Al at 2.906, 3 Al at 2.923, 3 Al at 2.931", "move_off_the_site_ang": 0.0, "segregation_on_the_coarser_mesh_eV": -0.002}}, {"height_ang": -8.12, "segregation_energy_eV": {"r2SCAN": -0.001}, "r2SCAN": {"without_the_guest": {"neighbours_ang": "12 Al at 2.826"}, "neighbours_ang": "6 Al at 2.906, 3 Al at 2.922, 3 Al at 2.927", "move_off_the_site_ang": 0.0, "segregation_on_the_coarser_mesh_eV": 0.003}}, {"height_ang": -10.43, "role": "the reference", "stands_at_eV": 0.0, "r2SCAN": {"without_the_guest": {"neighbours_ang": "12 Al at 2.826"}, "neighbours_ang": "6 Al at 2.906, 3 Al at 2.921, 3 Al at 2.927", "move_off_the_site_ang": 0.0}}], "change_in_the_fault's_energy_for_each_percent_of_those_sites_mJ_per_m2": {"about": "It's an estimate for dilute guests spread at random, with no segregation. One part sums the energies on the 6 atomic planes of Al nearest the fault, and is uncertain by about 0.7, from the reference alone. The other is from the fault's own stress, as each per cent changes the lattice by +0.25%, taken as alike along all axes.", "r2SCAN": -11.2, "its_parts": {"from_the_sites": -11.1, "from_the_lattice": -0.1}}, "relaxation_volume_at_the_reference_from_the_cell's_pressure_r2SCAN_ang3": 12.0, "clean_fault_r2SCAN": {"energy_mJ_per_m2": 218, "expansion_along_the_normal_ang": 0.09, "volume_for_each_site_ang3": 16.02}, "perfect_crystal_r2SCAN": {"space_group": "Fm-3m (225)", "unstrained_cell_to_which_the_indices_refer": {"a_ang": 3.995, "b_ang": 3.995, "c_ang": 3.995, "alpha": 90.0, "beta": 90.0, "gamma": 90.0}, "bulk_modulus_at_fixed_shape_and_sites_GPa": 92}, "structures_r2SCAN": {"about": "The atoms are those nearest the guest, in Å from it, with z along the fault's normal.", "cell_ang": [[8.475, -4.893, 0.0], [0.0, 9.786, 0.0], [-0.537, 1.321, 23.177]], "at_a_height_of_-1.19_ang": ["Sb 0.000 0.000 0.000", "Al -0.565 1.349 2.487", "Al 0.886 -1.163 2.487", "Al 1.445 -2.513 0.000", "Al -1.454 2.509 -0.002", "Al 2.901 -0.006 -0.021", "Al 1.444 2.517 -0.021", "Al -1.479 -2.514 -0.013", "Al -2.917 -0.023 -0.014", "Al -0.012 1.677 -2.409", "Al 1.446 -0.847 -2.409", "Al -1.467 -0.846 -2.413", "Al -1.979 -1.142 2.408", "Al 2.280 1.317 2.391", "Al 2.799 1.617 -2.342", "Al -0.010 -3.248 -2.331", "Al -2.818 1.617 -2.331", "Al -0.538 -3.566 2.382", "Al -3.358 1.318 2.382", "Al 3.690 -1.136 2.386", "Al 0.861 3.766 2.386", "Al -0.550 -0.318 4.731", "Al 4.219 2.436 -0.018", "Al 2.290 -3.587 2.403", "Al -1.962 3.778 2.402", "Al 4.231 -2.456 -0.013", "Al -0.012 4.893 -0.013", "Al 4.246 -0.835 -2.350", "Al 2.834 -3.273 -2.346", "Al -1.418 4.092 -2.346"], "at_the_reference": ["Sb 0.000 0.000 0.000", "Al 1.451 2.516 -0.004", "Al 2.905 -0.001 -0.003", "Al 1.451 -2.518 -0.002", "Al -1.455 2.516 -0.004", "Al -1.455 -2.518 -0.002", "Al -2.908 -0.001 -0.002", "Al 1.456 0.840 2.388", "Al -0.002 -1.684 2.388", "Al -1.460 0.839 2.388", "Al 1.455 -0.841 -2.396", "Al -0.001 1.681 -2.395", "Al -1.458 -0.842 -2.395", "Al 2.808 -1.624 2.306", "Al -0.002 3.244 2.306", "Al -2.811 -1.623 2.306", "Al 2.808 1.621 -2.315", "Al -2.811 1.621 -2.315", "Al -0.002 -3.246 -2.315", "Al 4.235 2.445 -0.003", "Al -0.002 4.892 -0.003", "Al 4.235 -2.448 -0.003", "Al 2.841 3.269 2.317", "Al 1.409 -4.098 2.318", "Al -2.844 3.269 2.317", "Al -4.255 0.826 2.317", "Al 4.252 -0.828 -2.327", "Al -1.412 4.095 -2.328", "Al 2.841 -3.271 -2.327", "Al -2.844 -3.271 -2.327"]}, "run_times": ["r²SCAN relaxation of the perfect crystal, in the DFT code (1 atoms): 9 s on 8 vCPUs (AMD EPYC).", "r²SCAN single points of the perfect crystal, in the DFT code (10 atoms): 59 s on 8 vCPUs (AMD EPYC).", "r²SCAN relaxations and single points along a slip, in the DFT code, 2 runs (10 atoms): 62 to 598 s each on 16 vCPUs (AMD EPYC).", "a search of a guest's sites and forms on the learned potential PET-MAD (120 atoms): 62 s on 16 vCPUs (AMD EPYC).", "r²SCAN runs of the wide cell without a guest, in the DFT code, 2 runs (120 atoms): 161 to 200 s each on 16 vCPUs (AMD EPYC, Intel Xeon).", "r²SCAN relaxation and single point of a guest at one site, in the DFT code, 5 runs (120 atoms): 371 to 916 s each on 16 vCPUs (AMD EPYC, Intel Xeon, Intel Xeon 6975P-C).", "PBEsol search for the perfect crystal's volume, in the DFT code (1 atoms): 4 s on 8 vCPUs (AMD EPYC).", "PBEsol single points on r²SCAN's structures, in the DFT code, 3 runs (120 atoms): 213 to 417 s each on 16 vCPUs (AMD EPYC, Intel Xeon 6975P-C).", "RPBE search for the perfect crystal's volume, in the DFT code (1 atoms): 5 s on 8 vCPUs (AMD EPYC).", "RPBE single points on r²SCAN's structures, in the DFT code, 3 runs (120 atoms): 276 to 1,560 s each on 16 vCPUs (AMD EPYC, Intel Xeon)."]}